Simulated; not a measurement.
{"film": "amorphous In–Ge oxide (In:Ge = 5:1)", "defect": "one H in an oxygen vacancy", "series": "Single H atoms in oxygen vacancies in amorphous In–Ge oxide (In:Ge = 5:1), from site to site", "method": "Plane-wave PAW DFT in our DFT code, at the one k-point (¼, ¼, ¼) and at the film's own fixed lattice. r²SCAN found the structures, with the middle of a smooth cutoff at 330 eV in the searches and then at 540 eV. HSE06, DD-PBE0 and HISS are single points at those structures, at 510 eV. DD-PBE0 has 1/ε∞ = 0.26 of exact exchange, by the film's calculated ε∞, and HISS is a double range-separated hybrid. An even number of electrons was relaxed without spin, and then tested for a lower magnetic state in r²SCAN, but in the hybrids only at saddles with a narrow gap. \"HSE06, relaxed\" is no single point, but has each structure converged again in HSE06. At each charge DFT relaxed starting structures about the site, and for a full shell that stayed there a learned potential proposed more. The lowest form at the site was taken, which needn't be the lowest in the cell. Where hops were searched, it then settled, step by step, into any lower minimum that it reaches with its electrons kept, either over less than 0.2 eV or, if that minimum is no hop away, by a way no higher than its lowest hop. Values are for the settled form unless they say otherwise. Only forms with the H on metal were searched, and a hydroxyl beside trapped electrons may lie lower, as one did by 1.1 eV in r²SCAN in a cell of amorphous SnO₂. Further electrons count as the defect's if a metal within 4.2 Å of the H has a good share of them, so their trap may be a new bond beside it. Some starts at −1 moved metals, an O or the H by 1 to 3 Å to make room for one, and how fast such a form arises is unknown. The learned potential followed up only the first round of those starts, and only where that gave a new or lower form. A hop moves an O or H by over 1.5 Å to another site, or changes what an H is bonded to. It keeps any trapped electrons at every minimum and saddle on its way, and in r²SCAN has a barrier back of at least 0.15 eV. Its barrier is r²SCAN's highest saddle over the start, with no zero-point energy or correction for images. Where it has several, those within 0.1 eV of that one were tested too, and some lower ones, as where its prefactor is large. Its rate adds the waiting time over any of them that lengthens the wait by a quarter or more in some method. An untested one may still be the slowest. A rate is along that one way, and counts no time in any minimum but the start. A hop's end may fall further. A single hop may be undone, so these aren't the activation energies of diffusion. Climbing-image nudged elastic bands (NEBs) ran towards the likeliest neighbouring minima. A saddle was sought at each hump, and any that converged was relaxed down both sides, until saddles, or NEBs with no hump, joined the two ends, or a few rounds had run. The lowest hops found are given, with each sort of end in turn. Rates are from harmonic transition-state theory with quantum modes and no thermal expansion, times Skodje and Truhlar's tunnelling factor for a parabolic barrier. A prefactor is one saddle's rate divided by exp(−barrier/kT), so it includes the zero-point energy, which the barrier leaves out. Every method's rate has r²SCAN's prefactor, in which any other mode within 15 cm⁻¹ of zero counts as 15. The modes are the whole cell's, at the lower cutoff. Structures and charges are r²SCAN's. A metal counts as bonded to O and to H within 2.65 and 2.45 Å for In and 2.35 and 2.1 Å for Ge. A bond to O is broken or made if it passes that by 0.15 Å on both sides. Coordinates are in Å from the O, the vacant site, the H or the middle of two H.", "film's_making": "The film is modelled by 6 cubic and periodic cells of 155 atoms, with no surface and no hydrogen of their own. They're fully oxidised (In at +3, Ge at +4), so no cation dopes them, and they have no carriers. A learned potential cooled each from a melt, at 30 K/ps from 1,900 to 700 K, at no pressure. Its cations began mixed at random, and cells so small can't show whether they would separate. 1 more of this film's cells was dropped for beginning to crystallise. r²SCAN relaxed the cells to zero pressure, though a cube keeps a shear stress, mostly of 1 to 2 GPa, and aged them: it put a vacancy (neutral, and +2) or a proton at each O, or a hydride beside each metal atom, relaxed, undid that and relaxed again, and kept forms that were over 0.04 eV lower with no O–O or metal–metal bond. A wider search can still find lower ones. A sputtered or ALD film isn't made so, and its structure may differ.", "known_errors": "A random sample of defects was repeated, across some tens of amorphous oxides of In or Sn with various other cations. At the same structures, 55 r²SCAN barriers differed in VASP by 0.04 eV (root mean square; 5% of their mean). Against the RPA at the same structures, 227 barriers differed by 14% of their mean in r²SCAN, 8% in HSE06, 7% in DD-PBE0 and 18% in HISS (root mean squares). On average r²SCAN's were 7% lower, and HISS's 7% higher. The following tests are of the same methods in amorphous In–Ga–Zn oxides, and not in this film. At 34 sites r²SCAN's search was repeated with twice the effort and another seed. Of their 50 lowest barriers, 37 stayed within 0.05 eV. The rest moved by a median of 24%, and three several-fold, mostly as the defect began in another form. At the full cutoff and with opposite finite differences, 12 hops' r²SCAN prefactors moved by 0.08 of a decade (root mean square; 20%), but the harmonic approximation itself wasn't tested. Converged again in cells eight times as large, in r²SCAN at the lower cutoff, 61 barriers moved by 0.10 eV (root mean square; 12% of their mean), and most where the defect rearranges the film widely. Nine more had saddles whose filled level lay over r²SCAN's conduction edge or within 0.3 eV of it, and at least four of those ionised. Even with their electrons kept at the defect, the nine fell by 25% on average (17% in HSE06 at those structures), and two by over 75%.", "lab_check": "Nothing that this method gives for defects in this film has been checked against measurements. Against six measured amorphous oxides with Sn or Mg, HSE06's gaps were on average 31% too narrow, and HISS's and DD-PBE0's 12 and 15% off (root mean squares). What follows is of the same method in oxides of In, Ga and Zn alone. We found no measured barrier or rate that is known to be this defect's, so these values are unchecked. Models of films' anneals and transistors' drift that were built on like calculations have missed their tests against measurements.", "cell": {"atoms": "In50 Ge10 O95", "side_Å": 12.81, "film's_density_g/cm³": 6.45}, "site": "cell 3, site 89 (In3), an O that was chosen at random, apart from its cell's others", "charges": [{"charge": "+1", "start": {"vacant_O_site_in_the_perfect_film": {"its_metals_(and_how_many_O_each_has)": "In at 2.09 Å (5 O), In at 2.10 Å (5 O), In at 2.21 Å (6 O)", "Bader_charge_e": -1.28, "electron's_potential_energy_over_the_mean_at_O_eV": 0.2}, "hydrogen_is": "H on metal", "hydrogen": [{"nearest_O_Å": 2.681, "its_metals": "In at 1.88 Å (4 O), In at 1.99 Å (5 O)", "Bader_charge_e": -0.45}]}, "search": "36 relaxations at neighbouring places, 20 NEBs and 29 saddles", "hops": [{"hop": "from H on metal to a hydroxyl", "saddles_on_the_way": 1, "H_moves_Å": [2.29], "film's_change": {"furthest_move": "O by 0.52 Å", "move_over_0.5_Å": "1 O", "bonds_broken": "1 In–O"}, "saddle": {"its_unstable_mode_moves_most": "H", "hydrogen": [{"nearest_O_Å": 1.546, "its_metals": "In at 1.90 Å (3 O), In at 2.17 Å (5 O)", "Bader_charge_e": -0.15}], "atoms_within_3.5_Å_of_the_moving_H_xyz": "H 0.00 0.00 0.00; O 0.22 0.98 -1.18; In -0.30 1.01 1.59; In 0.23 -2.15 -0.01; O 1.02 -1.73 -1.94; O -1.99 1.97 0.72; In -1.65 1.95 -1.50; O 2.59 -1.60 0.33; O -1.43 -2.47 -1.28; In 1.57 0.43 -2.72; O 0.78 2.79 1.39; In 1.58 2.88 -0.52; O 1.95 -0.13 2.72; O -3.22 0.48 -0.94; O 0.82 -2.69 1.99", "imaginary_wavenumber_cm⁻¹": 1154}, "end": {"hydrogen_is": "a hydroxyl", "hydrogen": [{"nearest_O_Å": 0.967, "next_O_Å": 2.12, "between_those_O_Å": 2.76, "nearest_O's_metals": "In at 2.15 Å (6 O), In at 2.18 Å (6 O)", "Bader_charge_e": 0.55}], "trapped_electrons": {"of_the_highest_filled_level": "In with 3 O has 22% (and gains 0.68 e), In with 4 O has 15% (and gains 0.48 e)", "closest_of_those_metals": "In–In at 3.21 Å, against 3.55 in the perfect film"}}, "end_over_the_start_eV": {"r²SCAN": -0.32, "HSE06": -0.44, "DD-PBE0": -0.44, "HISS": -0.39, "HSE06, relaxed": -0.43}, "barrier_eV": {"r²SCAN": 0.9, "HSE06": 0.92, "DD-PBE0": 0.94, "HISS": 1.07, "HSE06, relaxed": 0.94}, "barrier's_range_across_methods": {"eV": 0.17, "percent_of_their_mean": 18}, "zero-point_change_eV": -0.05, "rates": {"100 °C": {"prefactor_THz": 99.0, "log10_of_the_rate_per_second": {"r²SCAN": 1.8, "HSE06": 1.5, "DD-PBE0": 1.3, "HISS": -0.5, "HSE06, relaxed": 1.4}, "range_in_decades": 2.3, "H's_rate_over_D's": 2.8}, "250 °C": {"prefactor_THz": 47.0, "log10_of_the_rate_per_second": {"r²SCAN": 5.0, "HSE06": 4.8, "DD-PBE0": 4.6, "HISS": 3.4, "HSE06, relaxed": 4.7}, "range_in_decades": 1.6, "H's_rate_over_D's": 1.9}, "400 °C": {"prefactor_THz": 36.0, "log10_of_the_rate_per_second": {"r²SCAN": 6.8, "HSE06": 6.6, "DD-PBE0": 6.5, "HISS": 5.5, "HSE06, relaxed": 6.5}, "range_in_decades": 1.3, "H's_rate_over_D's": 1.7}}}, {"hop": "from H on metal to a hydroxyl", "saddles_on_the_way": 2, "H_moves_Å": [2.31], "film's_change": {"furthest_move": "In by 1.21 Å", "move_over_0.5_Å": "1 In", "bonds_broken": "3 In–O", "bonds_made": "1 In–O"}, "saddle": {"its_unstable_mode_moves_most": "H", "hydrogen": [{"nearest_O_Å": 1.517, "its_metals": "In at 1.98 Å (4 O), In at 2.26 Å (3 O)", "Bader_charge_e": -0.09}], "atoms_within_3.5_Å_of_the_moving_H_xyz": "H 0.00 0.00 0.00; O 0.75 -1.23 0.47; In 0.37 0.02 -1.95; In -0.19 2.25 0.01; Ge 2.30 -0.42 0.41; O 2.06 1.21 1.10; O 2.54 -0.17 -1.32; O -0.73 2.41 2.03; O -1.94 -2.32 1.30; O -1.19 -1.08 -2.88; In -3.17 -0.80 0.68; In 0.98 1.49 2.95; O 0.32 2.06 -2.75; O -0.45 -3.24 -1.16", "imaginary_wavenumber_cm⁻¹": 1266}, "end": {"hydrogen_is": "a hydroxyl", "hydrogen": [{"nearest_O_Å": 0.98, "next_O_Å": 1.97, "between_those_O_Å": 2.74, "nearest_O's_metals": "Ge at 1.79 Å (4 O), In at 2.35 Å (5 O)", "Bader_charge_e": 0.62}], "trapped_electrons": {"of_the_highest_filled_level": "In with 4 O has 18% (and gains 0.61 e), In with 3 O has 18% (and gains 0.57 e)", "closest_of_those_metals": "In–In at 2.82 Å, against 3.55 in the perfect film"}}, "end_over_the_start_eV": {"r²SCAN": -0.43, "HSE06": -0.53, "DD-PBE0": -0.53, "HISS": -0.46, "HSE06, relaxed": -0.52}, "barrier_eV": {"r²SCAN": 1.15, "HSE06": 1.2, "DD-PBE0": 1.22, "HISS": 1.41, "HSE06, relaxed": 1.21}, "barrier's_range_across_methods": {"eV": 0.26, "percent_of_their_mean": 21}, "zero-point_change_eV": -0.07, "rates": {"100 °C": {"prefactor_THz": 670.0, "log10_of_the_rate_per_second": {"r²SCAN": -0.7, "HSE06": -1.4, "DD-PBE0": -1.6, "HISS": -4.2, "HSE06, relaxed": -1.5}, "range_in_decades": 3.4, "H's_rate_over_D's": 3.4}, "250 °C": {"prefactor_THz": 240.0, "log10_of_the_rate_per_second": {"r²SCAN": 3.3, "HSE06": 2.8, "DD-PBE0": 2.7, "HISS": 0.8, "HSE06, relaxed": 2.7}, "range_in_decades": 2.5, "H's_rate_over_D's": 2.0}, "400 °C": {"prefactor_THz": 170.0, "log10_of_the_rate_per_second": {"r²SCAN": 5.6, "HSE06": 5.2, "DD-PBE0": 5.1, "HISS": 3.7, "HSE06, relaxed": 5.2}, "range_in_decades": 1.9, "H's_rate_over_D's": 1.7}}}, {"hop": "from H on metal to a hydroxyl", "saddles_on_the_way": 2, "H_moves_Å": [2.89], "film's_change": {"furthest_move": "In by 0.99 Å", "move_over_0.5_Å": "1 In", "bonds_broken": "2 In–O", "bonds_made": "1 In–O"}, "saddle": {"its_unstable_mode_moves_most": "H", "hydrogen": [{"nearest_O_Å": 1.435, "next_O_Å": 2.58, "between_those_O_Å": 2.87, "nearest_O's_metals": "Ge at 1.80 Å (4 O), In at 2.20 Å (5 O), In at 2.45 Å (5 O)", "its_metals": "In at 1.86 Å (3 O), In at 2.39 Å (5 O)", "Bader_charge_e": -0.01}], "atoms_within_3.5_Å_of_the_moving_H_xyz": "H 0.00 0.00 0.00; O 1.10 -0.17 0.91; In -1.32 1.30 -0.25; Ge 1.47 -1.74 0.11; In -0.56 -1.21 -1.98; O -0.04 -2.58 -0.16; O 1.73 -1.28 -1.56; In -0.05 0.32 2.72; O -1.76 1.29 1.84; O -0.11 2.99 -0.41; O -0.75 0.87 -2.91; In 2.87 1.52 0.89; O 2.83 1.59 -1.17", "imaginary_wavenumber_cm⁻¹": 1108}, "end": {"hydrogen_is": "a hydroxyl", "hydrogen": [{"nearest_O_Å": 0.975, "next_O_Å": 2.42, "between_those_O_Å": 3.06, "nearest_O's_metals": "Ge at 1.88 Å (4 O), In at 2.26 Å (5 O), In at 2.63 Å (5 O)", "Bader_charge_e": 0.59}], "trapped_electrons": {"of_the_highest_filled_level": "In with 3 O has 18% (and gains 0.66 e), In with 5 O has 15% (and gains 0.50 e)", "closest_of_those_metals": "In–In at 2.86 Å, against 3.55 in the perfect film"}}, "end_over_the_start_eV": {"r²SCAN": 0.62, "HSE06": 0.5, "DD-PBE0": 0.5, "HISS": 0.59, "HSE06, relaxed": 0.5}, "barrier_eV": {"r²SCAN": 1.4, "HSE06": 1.43, "DD-PBE0": 1.44, "HISS": 1.61, "HSE06, relaxed": 1.42}, "barrier's_range_across_methods": {"eV": 0.21, "percent_of_their_mean": 14}, "zero-point_change_eV": -0.05, "rates": {"100 °C": {"prefactor_THz": 110.0, "log10_of_the_rate_per_second": {"r²SCAN": -4.9, "HSE06": -5.2, "DD-PBE0": -5.4, "HISS": -7.7, "HSE06, relaxed": -5.2}, "range_in_decades": 2.8, "H's_rate_over_D's": 2.4}, "250 °C": {"prefactor_THz": 57.0, "log10_of_the_rate_per_second": {"r²SCAN": 0.3, "HSE06": 0.0, "DD-PBE0": -0.1, "HISS": -1.7, "HSE06, relaxed": 0.1}, "range_in_decades": 2.0, "H's_rate_over_D's": 1.8}, "400 °C": {"prefactor_THz": 46.0, "log10_of_the_rate_per_second": {"r²SCAN": 3.2, "HSE06": 3.0, "DD-PBE0": 2.9, "HISS": 1.6, "HSE06, relaxed": 3.0}, "range_in_decades": 1.6, "H's_rate_over_D's": 1.6}}}]}], "note_on_the_runs": "A run of rough relaxations has up to four, with the time of all and the steps of the longest.", "run_times": ["rough r²SCAN relaxations of a search, in our DFT code, 9 runs (155 atoms): 432 to 2,081 s each on 4 vCPUs (AMD EPYC, Intel Xeon).", "rough r²SCAN bands, with their saddles and descents, in our DFT code, 20 runs (155 atoms): 570 to 4,885 s each on 4 vCPUs (AMD EPYC, Intel Xeon).", "r²SCAN saddle search and single point, in our DFT code, 3 runs (155 atoms): 181 to 195 s each on 8 vCPUs (AMD EPYC).", "single points in HSE06, DD-PBE0, HISS, with the search for lower states, in our DFT code, 3 runs (155 atoms): 40 to 94 s each on one H100.", "HSE06 saddle search and single point, in our DFT code (155 atoms): 1,922 s on 16 vCPUs (Intel Xeon).", "r²SCAN relaxation and single point, in our DFT code, 3 runs (155 atoms): 339 to 542 s each on 8 vCPUs (Intel Xeon).", "single points in HSE06, DD-PBE0, HISS, with the search for lower states, in our DFT code, 3 runs (155 atoms): 1,323 to 1,797 s each on 16 vCPUs (Intel Xeon).", "HSE06 relaxation and single point, in our DFT code, 3 runs (155 atoms): 590 to 646 s each on 16 vCPUs (Intel Xeon).", "the whole cell's rough r²SCAN force constants, by finite differences, in our DFT code, 4 runs (155 atoms): 172 to 252 s each on one H100.", "HSE06 saddle search and single point, in our DFT code, 2 runs (155 atoms): 29 to 35 s each on one H100."]}